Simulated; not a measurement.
{"film": "amorphous In–Zn oxide (In:Zn = 1:2)", "defect": "one F in place of an O", "series": "F atoms in place of O in amorphous In–Zn oxide (In:Zn = 1:2), from site to site", "method": "Plane-wave PAW DFT in our DFT code, at the one k-point (¼, ¼, ¼) and at the film's own fixed lattice. r²SCAN found the structures, with the middle of a smooth cutoff at 330 eV in the searches and then at 540 eV. HSE06, DD-PBE0 and HISS are single points at those structures, at 510 eV. DD-PBE0 has 1/ε∞ = 0.249 of exact exchange, by the film's calculated ε∞, and HISS is a double range-separated hybrid. An even number of electrons was relaxed without spin, and then tested for a lower magnetic state in r²SCAN, but not in the hybrids. \"HSE06, relaxed\" is no single point, but has each structure converged again in HSE06. At each charge DFT relaxed starting structures about the site. Where a first round of those gave a form of the wanted sort, with an even number of electrons, a learned potential proposed more. The lowest form of that sort was taken, which needn't be the lowest in the cell. Where hops were searched, it then settled, step by step, into any lower minimum that it reaches with its charge kept, either over less than 0.2 eV or, if that minimum is no hop away, by a way no higher than its lowest hop. The film wasn't annealed about it. At +1 it's the ion F⁻ at the chosen O's site, or within 2.5 Å of it. At −1, r²SCAN searched for a form that traps two further electrons on metals, of which one lies within 4.2 Å of that site or of the ion. Where there is none, or the level (+1/−1) lies over the conduction edge, it's a shallow donor as far as this search shows, and any such trap is at most metastable. Its starts had the ion at or beside its site, so that form and level are for an ion that has had no time to diffuse away. Parting into a neutral vacancy and a distant ion is often lower, and is estimated apart, where both were calculated. That adds the vacancy's formation energy to that of the added ion that is its cell's lowest in r²SCAN, with no interaction or barrier. Charge 0 wasn't searched, since all three traps of one electron that we tested gave it to the band in a larger cell. A hop moves the defect by over 1.5 Å, or changes which anions are bonded to each other. It keeps its charge all the way, and in r²SCAN has a barrier back of at least 0.15 eV. Ways on which the charge leaves for a band weren't aimed at, and don't count. A move of under 2.5 Å counts only if the ion both loses a metal and gains one. Changing places with an O was hardly searched. A hop may only cross the void that it's in, and leaving that can take several times as much, so the lowest doesn't show how mobile it is. Its hops were aimed at places between the film's atoms. Most leave its own site vacant, though an O may move in. Those by way of a second vacancy, which may be far lower, weren't searched. A hop's barrier is r²SCAN's highest saddle over the start, with no zero-point energy or correction for images. Where it has several, those within 0.1 eV of that one were tested too, and some lower ones, as where its prefactor is large. Its rate adds the waiting time over any of them that lengthens the wait by a quarter or more in some method. An untested one may still be the slowest. A rate is along that one way, and counts no time in any minimum but the start. A hop's end may fall further. A single hop may be undone, so these aren't the activation energies of diffusion. Climbing-image nudged elastic bands (NEBs) ran towards the likeliest neighbouring minima. A saddle was sought at each hump, and any that converged was relaxed down both sides, until saddles, or NEBs with no hump, joined the two ends, or a few rounds had run. The lowest hops found are given, with each sort of end in turn. Rates are from harmonic transition-state theory with quantum modes and no thermal expansion, times Skodje and Truhlar's tunnelling factor for a parabolic barrier. A prefactor is one saddle's rate divided by exp(−barrier/kT), so it includes the zero-point energy, which the barrier leaves out. Every method's rate has r²SCAN's prefactor, in which any other mode within 15 cm⁻¹ of zero counts as 15. The modes are the whole cell's, at the lower cutoff. Structures and charges are r²SCAN's. A way that was still unjoined after a few rounds of NEBs was dropped, unless those put it under every joined hop, in which case more were run. In, Ga and Zn count as bonded to O, F or N within 2.65, 2.35 and 2.5 Å, and to Cl within 0.35 more. Two anions are bonded within 2.1 Å, or 2.3 with Cl. A metal's count of O leaves out an added O₂. Its bond to O is broken or made if it passes that length by 0.15 Å on both sides.", "film's_making": "The film is modelled by 7 cubic, periodic and stoichiometric cells of 156 atoms, with no surface and no hydrogen of their own. A learned potential cooled each from a melt, at 10 K/ps from 1,900 to 700 K, at no pressure. 1 more of this film's cells was dropped for beginning to crystallise. r²SCAN relaxed the cells to zero pressure, though a cube keeps a shear stress of about 1 GPa, and aged them: it put a vacancy (neutral, and +2) or a proton at each O, or a hydride beside each metal atom, relaxed, undid that and relaxed again, and kept any form that was over 0.04 eV lower with no O–O or metal–metal bond. A wider search can still find lower ones. A sputtered or ALD film isn't made so, and its structure may differ.", "known_errors": "At 14 sites of seven such defects in two compositions, r²SCAN's search was repeated with about twice the starts and paths. Two, of F and Cl in an O's place, found lower starts and hadn't ended. Of the others' 14 lowest barriers, eight stayed within 0.05 eV, and six fell, by 3 to 23%, so a lower hop is often missed. Converged again in cells four times as large, in r²SCAN at the lower cutoff, 13 barriers moved by 0.06 eV (root mean square; 4% of their mean), and one of them by about 20%. Another, which moves 26 atoms, didn't converge there. At the same structures, 94 r²SCAN barriers, none of them O₂'s, differed in VASP by 0.05 eV (root mean square; 4% of their mean), and the oxide ion's by 9%. Against the RPA at the same structures, 131 barriers of F, Cl, N₂ and the oxide ion differed by 8% in r²SCAN, 4% in HSE06, 5% in DD-PBE0 and 14% in HISS (root mean squares, over their mean of 1.3 eV). These defects' prefactors weren't tested, and nor was the harmonic approximation.", "lab_check": "We know of no measured barrier or rate that is surely this defect's, so these values are unchecked.", "cell": {"atoms": "In24 Zn48 O84", "side_Å": 12.48, "film's_density_g/cm³": 6.17}, "site": "cell 4, site 146 (In2Zn), an O that was chosen at random, apart from its cell's others", "charges": [{"charge": "+1", "start": {"it_is": "a fluoride ion", "its_anions": [{"atom": "F", "its_metals_(and_how_many_O_each_has)": "Zn at 1.99 Å (3 O), In at 2.13 Å (4 O), In at 2.26 Å (4 O)", "Bader_charge_e": -0.79}]}, "search": "18 relaxations at neighbouring places, 11 NEBs and 11 saddles, some of which may be the same", "hops": [{"hop": "F changes places with an O", "its_move_Å": 2.89, "its_metals": {"kept": "In", "lost": "InZn", "gained": "InZn"}, "from_its_site_at_the_start_and_the_end_Å": [0.3, 2.9], "an_O_ends_within_1_Å_of_where_it_was": true, "saddles_on_the_way": 1, "film's_change": {"furthest_move": "F by 2.89 Å", "move_over_0.5_Å": "1 F, 1 O and 2 Zn", "bonds_broken": "1 In–O and 2 Zn–O", "bonds_made": "1 In–O and 2 Zn–O"}, "saddle": {"its_unstable_mode_moves_most": "O", "its_anions": [{"atom": "F", "its_metals_(and_how_many_O_each_has)": "In at 2.23 Å (4 O), In at 2.33 Å (4 O), In at 2.56 Å (5 O)", "Bader_charge_e": -0.81}], "moving_O's_metals": "Zn at 2.00 Å (4 O), In at 2.12 Å (4 O), In at 2.13 Å (4 O)", "atoms_within_3.5_Å_of_the_moving_O_xyz": "O 0.00 0.00 0.00; Zn -1.34 0.08 1.48; In 1.83 -1.06 0.14; In -0.02 1.45 -1.56; F 1.89 0.31 -1.74; Zn -2.49 -1.25 -0.80; O -2.90 0.30 0.24; O 1.84 -1.35 2.23; O -1.47 -1.75 2.23; O -1.08 0.32 -3.00; Zn 2.61 2.17 0.08; O -1.11 3.13 -0.86", "imaginary_wavenumber_cm⁻¹": 49}, "end": {"it_is": "a fluoride ion", "its_anions": [{"atom": "F", "its_metals_(and_how_many_O_each_has)": "Zn at 2.19 Å (3 O), In at 2.19 Å (4 O), In at 2.43 Å (4 O)", "Bader_charge_e": -0.81}]}, "end_over_the_start_eV": {"r²SCAN": -0.23, "HSE06": -0.28, "DD-PBE0": -0.27, "HISS": -0.28, "HSE06, relaxed": -0.31}, "barrier_eV": {"r²SCAN": 1.75, "HSE06": 1.89, "DD-PBE0": 1.89, "HISS": 2.05, "HSE06, relaxed": 1.9}, "barrier's_range_across_methods": {"eV": 0.3, "percent_of_their_mean": 16}, "zero-point_change_eV": -0.03, "rates": {"100 °C": {"prefactor_THz": 78.0, "log10_of_the_rate_per_second": {"r²SCAN": -9.7, "HSE06": -11.6, "DD-PBE0": -11.7, "HISS": -13.9, "HSE06, relaxed": -11.7}, "range_in_decades": 4.1}, "250 °C": {"prefactor_THz": 76.0, "log10_of_the_rate_per_second": {"r²SCAN": -3.0, "HSE06": -4.3, "DD-PBE0": -4.4, "HISS": -5.9, "HSE06, relaxed": -4.4}, "range_in_decades": 2.9}, "400 °C": {"prefactor_THz": 76.0, "log10_of_the_rate_per_second": {"r²SCAN": 0.8, "HSE06": -0.3, "DD-PBE0": -0.3, "HISS": -1.5, "HSE06, relaxed": -0.3}, "range_in_decades": 2.3}}}], "barriers_of_the_other_hops_that_were_found,_in_r²SCAN_at_the_lower_cutoff_eV": [2.27, 2.89], "notes": ["r²SCAN's search also met a minimum 0.82 eV under the start, with the defect 3.2 Å away and 4 of the atoms moved by over 0.5 Å."]}], "note_on_the_runs": "A run of rough relaxations has up to four, with the time of all and the steps of the longest.", "run_times": ["rough r²SCAN relaxations of a search, in our DFT code, 5 runs (156 atoms): 283 to 1,420 s each on 4 vCPUs (AMD EPYC, AMD EPYC 9755, Intel Xeon).", "rough r²SCAN bands, with their saddles and descents, in our DFT code, 11 runs (156 atoms): 141 to 3,453 s each on 4 vCPUs (AMD EPYC, Intel Xeon).", "r²SCAN saddle search and single point, in our DFT code (156 atoms): 292 s on 8 vCPUs (Intel Xeon).", "single points in HSE06, DD-PBE0, HISS, with the search for lower states, in our DFT code, 2 runs (156 atoms): 45 to 51 s each on one H100.", "HSE06 saddle search and single point, in our DFT code (156 atoms): 30 s on one H100.", "r²SCAN relaxation and single point, in our DFT code (156 atoms): 236 s on 8 vCPUs (Intel Xeon).", "HSE06 relaxation and single point, in our DFT code (156 atoms): 29 s on one H100.", "the whole cell's rough r²SCAN force constants, by finite differences, in our DFT code, 2 runs (156 atoms): 156 to 171 s each on one H100."]}